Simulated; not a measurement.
{"formula": "GdTm(PO4)2", "space_group": "I-4m2", "property": "effective masses", "method": {"name": "r²SCAN without spin–orbit coupling or phonons, as the bare bands' conductivity masses, averaged over each edge's carriers at 300 K", "program": "Our DFT code and BoltzTraP2 26.3.1"}, "notes": ["A carrier's mass is the harmonic mean over directions.", "The distance to the next band is the least at one k-point, among the states within 0.1 eV of the edge.", "A density-of-states mass is that of one band with both spins which would hold as many carriers.", "Spin–orbit coupling on its heavy atoms can change the masses markedly.", "Real 4f levels, which are left out, can lie within the gap, and then take the place of a band edge.", "The moments are held in their order, which a real crystal may have lost at 300 K. Another order, even of nearly the same energy, can halve or double a heavy mass.", "Values are capped at 50 mₑ. A heavier mass is only rough, and the interpolation's noise can make it far too light.", "Coordinates of k are in the reciprocal axes of the conventional cell.", "The remaining notes are on the crystal's structure and ground state.", "Tm is calculated as trivalent, with its 4f electrons held in the core, so their moment and levels are left out. Its PAW file is pslibrary's, regenerated with an added f projector that was set by agreement with VASP.", "Tm's empty 4f level may really lie below the conduction band, and narrow the gap.", "The gap in r²SCAN is usually too narrow, unless a real 4f level lies inside it.", "r²SCAN can choose the wrong magnetic order, or give one to a crystal that really has none."], "caution": "Some of these results are doubtful; see the notes after them.", "structure": {"cell": {"a": 6.898, "c": 6.022}, "sites": [["Gd", "2a", 0, 0, 0], ["Tm", "2c", 0, 0.5, 0.25], ["P", "2b", 0, 0, 0.5], ["P", "2d", 0, 0.5, 0.75], ["O", "8i", 0.1771, 0, 0.6568], ["O", "8i", 0.3274, 0, 0.0881]], "relaxed_in": "r²SCAN", "starting_structure": "a guess, made by putting other elements into another crystal's structure, and relaxing or resizing it with learned potentials"}, "values": {"electron_mass_mₑ": "over 50", "electron_masses_by_direction_mₑ": {"in the ab plane": "over 50", "along c": "over 50"}, "electron_density_of_states_mass_mₑ": "over 50", "conduction_bottom_at": "zone-boundary point k = (0.5, 0, 0.5)", "distance_to_the_next_conduction_band_of_its_spin_eV": 0.0, "distance_to_the_conduction_bottom_of_the_other_spin_eV": 1.29, "hole_mass_mₑ": 3.3, "hole_masses_by_direction_mₑ": {"in the ab plane": 2.5, "along c": 8.1}, "hole_density_of_states_mass_mₑ": 4.1, "effective_density_of_valence_states_at_300_K_per_cm3": 2.1e+20, "valence_top_at": "Γ", "distance_to_the_next_valence_band_of_its_spin_eV": 0.0, "distance_to_the_valence_top_of_the_other_spin_eV": 0.01}, "ground_state": {"method": "r²SCAN", "program": "our DFT code", "energy_above_hull_meV_per_atom": 8, "magnetic_order_without_the_4f_moments_of_Tm": "ferromagnetic", "kind_of_order_is_decided_in_this_method": false}, "notes_on_the_results": {"notes": ["Electrons, whose edge lies at the zone-boundary point k = (0.5, 0, 0.5): 310 mₑ in the ab plane and 160 along c, with a harmonic mean of 240. Their density-of-states mass, that of one band with both spins which would hold as many carriers as all their valleys do, is 54 mₑ. At the edge's own wavevector, the next band of its spin lies 0.01 eV higher. Among the states within 0.1 eV of the edge, that vertical distance falls to zero. The other spin's edge lies about 1.29 eV higher.", "HSE06 puts the conduction bottom at zone-boundary point k = (0.5, 0.5, 0), so the electrons' masses may differ from these.", "The conduction bottom is probably gadolinium's empty 4f level, as it chiefly was in 161 of the 162 similar crystals with such heavy electrons whose edges we analysed. The electrons' masses then depend strongly on where that level falls, and in one repeat a second code's was nearly three times as heavy.", "The remaining notes are on the crystal's structure and ground state.", "The magnetic order is undecided, since the lowest states are too close to rank with confidence."], "on_the_method": {"known_error": "We have no test on magnets or on bands as narrow as its electrons' and holes', whose masses depend strongly on the functional, and whose real carriers often hop as small polarons."}}, "run_times": {"this_property": ["Our DFT code, r²SCAN single point with band energies, 5 runs (12 atoms, 256 k-points, spin-polarised): from 8 s (bands at 40 k-points) to 25 s (bands at 320 k-points) on 16 vCPUs (AMD EPYC), summing to 94 s.", "BoltzTraP2, band interpolation and Boltzmann transport (12 atoms, 14 bands, 451 irreducible k-points): 9 s on 4 vCPUs (AMD EPYC).", "Together these used 26 vCPU-minutes."]}}